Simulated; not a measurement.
{"property": "nucleation of a metal on a surface: a small cluster, flat against heaped", "metal": "Ni", "atoms": 3, "substrate": "hydroxylated monoclinic HfO₂(-111), with 2.3 terminal OH and 2.3 bridging OH per nm²", "series": ["Ni clusters on hydroxylated monoclinic HfO₂(-111), with 2.3 terminal OH and 2.3 bridging OH per nm², by the number of atoms", "Clusters of 3 atoms on hydroxylated monoclinic HfO₂(-111), with 2.3 terminal OH and 2.3 bridging OH per nm², by the metal", "Clusters of 3 Ni atoms, by the substrate"], "slab": "The slab was cut from the bulk crystal, with 3 trilayers, of which the lowest is held. Water was split on it, at places that were sought with the learned potential PET-MAD and ranked in r²SCAN+rVV10. Its back has the same ending, which is held too. Its cell has 126 atoms. A terminal OH can lean over to bridge two Hf at almost no change of energy, so an adsorbate can move it. On the like face of ZrO₂ every OH is bridging.", "method": "Plane-wave PAW DFT, with a dipole correction, a 2×2 k-mesh and 0.03 eV of Gaussian smearing, from which the energies are extrapolated to none. r²SCAN+rVV10 (cutoff 570 eV) chose the structures. PBEsol (510 eV) and rev-vdW-DF2 (510 eV) relaxed those again wherever they give a value, with no wider search. All are on r²SCAN+rVV10's lattice. In the DFT code each final energy had a search for lower electronic states with collinear spins, which doesn't try every magnetic order. There is no spin–orbit, zero-point or thermal term, and no vibrations were calculated. The free atom is in each method's lowest state, which needn't be the real atom's.", "search": "The learned potentials PET-MAD-S v1.6.0 and PET-OMat-S v1.0.0 (with D3) and a third one relaxed 370 random, grown and altered starts, and any that split or came within 4.3 Å of its periodic image was dropped. r²SCAN+rVV10 at 450 eV on a 1×1 k-mesh shifted off Γ began to relax 22 of their low structures, and went on with 9, of which 4 had the full settings. A potential also chose some of the relaxations' steps, but every structure here ends on DFT's own forces (at most 0.06 eV/Å, or 0.08 in the other relaxed methods).", "definitions": "A cluster is heaped if an atom sits on top of others, or stands over 1.2 Å above one and clearly further from the slab, so an upright one counts. Any other is called flat, and can be tilted, puckered or even three-dimensional. Either may be a saddle. One under which a bond of the slab has parted counts apart, as reacted. Reactions, alloying and defects weren't searched for. But for their difference, the energies are of the lower of flat and heaped, and a positive binding is a gain.", "known_errors": "This method missed our own marks against measurements. In r²SCAN+rVV10, dimers' binding on metals had a median error of 47% (0.09 eV; always guessing the measured median gives 34%), too strong in 6 of 14, with the right sign in 10 of 11 changes over 0.1 eV. Lone atoms' binding, nearly all on metals, had a median error of 26% (0.53 eV; always guessing the measured median gives 15%), too strong in 21 of 26, with the right sign in 48 of 62 changes over 0.1 eV. Whether the flat cluster of six is the lower gave the observed wetting in 50 of 59 pairs, and wrongly said 'wets' in 9 and 'does not wet' in 0, while guessing that metals alone are wetted gets 50. No nitride, silica or passivated face was among these. A search of twice the effort from another seed, on 25 random pairs of this sort, ended over 0.1 eV lower for 8 of 129 structures and as much higher for 1 (by at most 1.2 eV, or 11% of that one's binding against free atoms). It found 6 forms that the first hadn't, and missed 3. With a denser mesh (and a metal one layer thicker) or a wider sheet, the binding per atom of 12 clusters of four against free atoms moved by at most 0.09 eV (2%). Heaped less flat moved by at most 0.11 eV (10% of its mean size), but for one case whose new search missed the lowest heap, by 2.0 eV.", "doubts": ["Some of these results are doubtful; see the notes after them."], "energies_eV": {"heaped less flat, for the whole cluster (positive if flat is lower)": {"r²SCAN+rVV10": 0.35, "rev-vdW-DF2": 0.14}, "binding per atom, against lone adatoms": {"r²SCAN+rVV10": 0.22, "rev-vdW-DF2": 0.02}, "binding of the last atom, against a lone adatom": {"r²SCAN+rVV10": 0.56, "rev-vdW-DF2": 0.56}, "energy per atom over the bulk metal": {"r²SCAN+rVV10": 1.87, "rev-vdW-DF2": 1.87}, "binding per atom, against free atoms": {"r²SCAN+rVV10": 2.97, "rev-vdW-DF2": 3.01}}, "agreement_on_the_sign": {"heaped less flat, for the whole cluster (positive if flat is lower)": "all 2 methods agree", "binding per atom, against lone adatoms": "too close to tell, as a value is within 0.04 eV of zero"}, "changes_of_form": ["In PBEsol the flat cluster reacted with the surface."], "reacted_over_the_lowest_intact_in_r²SCAN+rVV10_eV": -0.73, "structures_in_r²SCAN+rVV10": {"surface_cell_ang": [[11.87, 0.0], [-4.94, 11.03]], "flat": {"shape": "planar", "raised_atoms": 0, "distances_between_neighbours_ang": [2.17, 2.32, 2.33], "each_atom's_nearest_in_the_slab_ang": ["O 1.87", "O 2.02, O 2.04", "O 1.97"], "heights_over_the_clean_slab's_highest_atom_but_H_ang": [0.51, 0.4, 0.73], "largest_move_of_a_slab_atom_but_H_ang": 1.02, "bader_charge_e": 0.32, "atoms'_Hirshfeld_moments_muB": [0.6, 0.8, 0.8], "moment_of_the_cell_muB": 2.0, "highest_filled_and_lowest_empty_level_on_the_mesh_from_the_vacuum_eV": [-3.39, -2.63], "binding_within_the_cluster_lifted_off_and_frozen_eV": 4.49, "binding_of_that_frozen_cluster_to_the_slab_eV": 4.43, "distance_to_its_periodic_image_ang": 9.9, "atoms_from_its_middle_ang": ["Ni -0.71 -1.07 -0.04", "Ni -0.54 1.25 -0.15", "Ni 1.26 -0.18 0.18"], "nearest_slab_atoms_ang": ["O -1.29 -1.87 -1.63", "O 2.96 -0.93 -0.46", "O -0.30 2.05 -1.98", "O -2.22 2.37 -0.42", "Hf 0.10 -0.07 -2.30", "H 3.71 -1.12 0.12", "H -2.93 2.49 0.22", "H -3.44 -0.08 -0.63", "O 2.06 0.55 -2.58", "O 1.20 -1.90 -2.41", "Hf -2.40 2.38 -2.49", "Hf -0.07 -3.52 -2.18", "O -2.00 0.36 -3.09"]}, "heaped": {"shape": "planar", "raised_atoms": 1, "distances_between_neighbours_ang": [2.17, 2.23, 2.3], "each_atom's_nearest_in_the_slab_ang": ["O 1.87", "O 1.97, O 2.00", "H 2.70"], "heights_over_the_clean_slab's_highest_atom_but_H_ang": [0.46, 0.15, 2.01], "largest_move_of_a_slab_atom_but_H_ang": 2.33, "bader_charge_e": 0.16, "atoms'_Hirshfeld_moments_muB": [0.7, 0.5, 0.9], "moment_of_the_cell_muB": 2.0, "highest_filled_and_lowest_empty_level_on_the_mesh_from_the_vacuum_eV": [-3.91, -2.85], "binding_within_the_cluster_lifted_off_and_frozen_eV": 4.53, "binding_of_that_frozen_cluster_to_the_slab_eV": 4.05, "distance_to_its_periodic_image_ang": 10.2, "atoms_from_its_middle_ang": ["Ni 0.14 -1.22 -0.41", "Ni 0.37 1.05 -0.72", "Ni -0.51 0.17 1.13"], "nearest_slab_atoms_ang": ["O 0.19 -2.31 -1.93", "O 1.15 1.39 -2.49", "O 0.18 3.00 -1.09", "H -2.07 -0.64 -0.91", "Hf -0.95 1.91 -2.85", "H -0.22 3.66 -0.52", "Hf 1.50 -0.63 -2.74", "O -2.65 -1.19 -1.48", "O -0.61 -0.18 -3.48", "Hf -1.55 -2.11 -3.13", "Hf 1.94 3.44 -2.47"]}, "reacted": {"shape": "planar", "distances_between_neighbours_ang": [2.19, 2.31, 2.49], "each_atom's_nearest_in_the_slab_ang": ["H 1.69, O 1.82", "H 1.76, O 1.91, O 1.96", "H 1.66, O 1.90"], "heights_over_the_clean_slab's_highest_atom_but_H_ang": [0.51, 0.35, 0.81], "slab_bonds_parted": {"H–O": 1}, "largest_move_of_a_slab_atom_but_H_ang": 1.02, "bader_charge_e": 1.1, "atoms'_Hirshfeld_moments_muB": [0.6, 0.7, 0.8], "moment_of_the_cell_muB": 2.0, "highest_filled_and_lowest_empty_level_on_the_mesh_from_the_vacuum_eV": [-3.81, -3.18], "distance_to_its_periodic_image_ang": 9.9, "atoms_from_its_middle_ang": ["Ni -0.70 -1.04 -0.05", "Ni -0.62 1.27 -0.21", "Ni 1.32 -0.23 0.26"], "nearest_slab_atoms_ang": ["H -0.11 0.13 1.03", "O -1.25 -1.84 -1.59", "O 2.94 -0.89 -0.46", "O -2.42 1.82 -0.55", "O -0.20 2.08 -1.94", "H 3.69 -1.06 0.12", "Hf 0.16 -0.02 -2.39", "H -3.40 0.26 -0.79", "Hf -2.40 2.36 -2.39", "O 2.11 0.59 -2.58", "O 1.23 -1.85 -2.41", "O -1.92 0.39 -3.13", "Hf -0.03 -3.50 -2.21"]}}, "lone_adatom": {"binding_against_the_free_atom_eV": {"r²SCAN+rVV10": 2.76, "PBEsol": 3.42, "rev-vdW-DF2": 2.98}, "in_r²SCAN+rVV10": {"each_atom's_nearest_in_the_slab_ang": ["O 1.85, O 1.89"], "heights_over_the_clean_slab's_highest_atom_but_H_ang": [-0.11], "largest_move_of_a_slab_atom_but_H_ang": 1.25, "bader_charge_e": 0.19, "atoms'_Hirshfeld_moments_muB": [0.0], "moment_of_the_cell_muB": 0.0, "highest_filled_and_lowest_empty_level_on_the_mesh_from_the_vacuum_eV": [-4.42, -2.06]}}, "free_atom's_unpaired_electrons": {"r²SCAN+rVV10": 2.0, "PBEsol": 2.0, "rev-vdW-DF2": 2.0, "HSE06+D3(BJ)": 2.0}, "bulk_metal_cohesive_energy_eV": {"r²SCAN+rVV10": 4.85, "PBEsol": 5.46, "rev-vdW-DF2": 4.88}, "clean_slab_in_r²SCAN+rVV10": {"band_edges_from_the_vacuum_on_a_2x2_mesh_through_Gamma_eV": [-7.01, -2.15]}, "other_runs": "Those of the lone adatom, the clean slab and the other references are in this pair's record of two atoms, and each smaller cluster's in its own.", "notes_on_the_results": {"doubts": ["With 3 Ni a reacted structure lies lower in r²SCAN+rVV10, so the intact ones that the energies use are only metastable.", "The program questioned the state or energy of the heaped cluster of 2 in HSE06+D3(BJ) (lost_charge_order) and the free atom in rev-vdW-DF2 (unconfirmed_state)."]}, "run_times": ["relaxations with a learned potential, and not DFT, 4 runs (129 atoms): 1 to 16 s each on one shared H100.", "search for a cluster's structures on the learned potential PET-MAD-S v1.6.0 (129 atoms): 662 s on 8 vCPUs (Intel Xeon).", "search for a cluster's structures on the learned potential PET-OMat-S v1.0.0 (129 atoms): 586 s on 8 vCPUs (Intel Xeon).", "r²SCAN+rVV10 points of a first look at a cluster, in the DFT code, 12 runs (129 atoms): 215 to 982 s each on 8 vCPUs (AMD EPYC, AMD EPYC 9755, Intel Xeon).", "r²SCAN+rVV10 points of a first look at a cluster (first steps chosen on PET-MAD-S v1.6.0, corrected to them), in the DFT code, 3 runs (129 atoms): 350 to 847 s each on 8 vCPUs (AMD EPYC, AMD EPYC 9755).", "r²SCAN+rVV10 points of a first look at a cluster (first steps chosen on PET-OMat-S v1.0.0, corrected to them), in the DFT code, 7 runs (129 atoms): 452 to 1,157 s each on 8 vCPUs (AMD EPYC, AMD EPYC 9755, Intel Xeon).", "r²SCAN+rVV10 points that relax a cluster (first steps chosen on PET-MAD-S v1.6.0, corrected to them), in the DFT code, 2 runs (129 atoms): 624 to 3,288 s each on 8 vCPUs (AMD EPYC, Intel Xeon).", "r²SCAN+rVV10 points that relax a cluster, in the DFT code, 7 runs (129 atoms): 297 to 1,355 s each on 8 vCPUs (AMD EPYC, Intel Xeon).", "r²SCAN+rVV10 points that relax a cluster, with the search for lower states (first steps chosen on PET-MAD-S v1.6.0, corrected to them), in the DFT code (129 atoms): 1,659 s on 16 vCPUs (AMD EPYC).", "r²SCAN+rVV10 points that relax a cluster, with the search for lower states, in the DFT code, 3 runs (129 atoms): 2,175 to 4,652 s each on 16 vCPUs (AMD EPYC, Intel Xeon).", "PBEsol points that relax a cluster, with the search for lower states (first steps chosen on PET-MAD-S v1.6.0, corrected to them), in the DFT code (129 atoms): 3,865 s on 16 vCPUs (Intel Xeon).", "rev-vdW-DF2 points that relax a cluster, with the search for lower states (first steps chosen on PET-MAD-S v1.6.0, corrected to them), in the DFT code (129 atoms): 1,189 s on 16 vCPUs (AMD EPYC).", "r²SCAN+rVV10 single points of a cluster lifted off its slab, with the search for lower states, in the DFT code, 2 runs (3 atoms): 574 to 653 s each on 8 vCPUs (Intel Xeon).", "PBEsol points that relax a cluster, with the search for lower states, in the DFT code (129 atoms): 852 s on 16 vCPUs (AMD EPYC).", "rev-vdW-DF2 points that relax a cluster, with the search for lower states, in the DFT code (129 atoms): 3,433 s on 16 vCPUs (Intel Xeon)."]}